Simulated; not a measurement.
{"material": "P4/mmm MnPd(101) on Cmc2₁ Mg₂PN₃(100)", "family": "metals on semiconductors and insulators", "design": {"substrate": "Mg2PN3", "film": "MnPd", "fit": 1}, "method": "One abrupt interface between two stoichiometric slabs in vacuum, at 0 K, with the film strained to the substrate. Indices are on the axes of each space group's standard setting. Each crystal was relaxed beforehand in r²SCAN+rVV10 in VASP. The learned potential PET-MAD ranked its faces and endings, and with D3 chose the arrangement, and but for magnetic metals and some other magnets set the film's thinning and inner displacements and each slab's far face, which DFT holds as they are. r²SCAN+rVV10 in our DFT code (PAW, 480 eV, dipole correction) relaxed up to 6 Å on each side of the interface, and the same atoms of each slab alone, for up to three pairs of endings. The values are those of the pair with the highest work of separation less the cost of its two cuts, which is the potential's less what the bare slabs gain in DFT. Band edges are those of the unstrained bulk crystals in HSE06, plus any spin–orbit shift from r²SCAN in VASP, lined up by the atoms' potentials in each slab's middle, and followed to the interface along any field there.", "check_against_measurements": {"summary": "The barriers were compared with published measurements on 249 pairs, whatever face was measured and with a pair's two barriers related by its measured gap, and were 0.45 eV off for electrons and 0.53 for holes (root mean square), with the largest misses on wide gaps. Their differences between two substrates under one metal beat predicting none, though for electrons only narrowly without the gaps of over 5 eV, but those between two metals on one substrate didn't: they were 0.44 eV off against 0.38, though 70% of those measured at 0.2 eV or more had the right sign. The works were compared with those of 62 pairs, mostly from liquid drops on ceramics or glass and then raised by 28% (the median by which the solid metals' calculated surface energies exceed their liquids' measured surface tensions), and were 0.76 J/m² too high on average, most of all on nitrides, SiC and diamond, and their differences were worse than predicting none (1.04 against 0.54 J/m²). The dipole is unchecked. Where two metals' barriers were calculated to differ by 0.65 eV or more, the measured difference was typically a third of that, so a ranking of metals is the calculation's, and may not hold in real contacts. The 25 electron barriers that were calculated at 0.6 eV or less, with 1.5 eV or more for holes, were 0.5 eV too low on average. About a fifth of the library was added after this comparison: most of its magnets, ordered alloys and semimetals, every crystal of over 24 atoms, and those with Pr, Nd or a noble gas. Eleven electron barriers with those metals, seven of them Cr's, were then 0.77 eV off, or 0.43 without Cr on BN, which was 2.2 eV too low. Three more were stopped unfinished.", "properties": {"electron barrier": {"bar": "missed, with an error in a change of substrate of 0.63 eV, against a bar of 0.40 and 1.31 for predicting no change", "least_change_taken_as_resolved": "0.65 eV"}, "hole barrier": {"bar": "missed, with an error in a change of substrate of 0.80 eV, against a bar of 0.40 and 1.71 for predicting no change", "least_change_taken_as_resolved": "0.8 eV"}}, "failed": {"a barrier's change between two metals on one substrate": "an error of 0.44 eV, against a bar of 0.40 and 0.38 for predicting no change", "work of separation": "an error in a change of 1.04 J/m², against a bar of 0.45 and 0.54 for predicting no change"}}, "known_limit": "Against measurements of liquid metals on crystals with a gap, this method's works of separation did worse than predicting no change. They are those of ideal, clean faces, and can be many times the measured ones, above all on diamond, SiC and nitrides.", "warnings": ["r²SCAN often makes a magnetic metal's moments too large, as it may MnPd's.", "Nothing tests how far the two crystals would react in time, or whether this interface could be grown. Other faces, endings or oxygen contents can give very different values."], "substrate": {"formula": "Mg2PN3", "space_group": "Cmc2_1", "lattice_lengths_A": [9.699, 5.637, 4.687], "face": "(100)", "cells_in_the_ending": 1, "outer_planes_before_relaxing": "Mg₂N₂, P₂N₂ at 1.6 Å, Mg₂N₂ at 3.1 Å", "on_the_relaxed_bare_face": "each element's outermost atom lies at a depth of 0.0 Å for Mg, 0.1 Å for N and 1.5 Å for P", "hse06_gap_eV": 5.15, "r2scan_rvv10_gap_without_spin_orbit_coupling_eV": 4.32, "spin_orbit_coupling_included": false, "bare_ionisation_energy_eV": 4.45, "bare_electron_affinity_eV": -0.7}, "film": {"formula": "MnPd", "space_group": "P4/mmm", "lattice_lengths_A": [2.842, 2.842, 3.6], "face": "(101)", "cells_in_the_ending": 1, "outer_planes_before_relaxing": "Mn₂Pd₂, Mn₂Pd₂ at 2.2 Å", "on_the_relaxed_bare_face": "each element's outermost atom lies at a depth of 0.0 Å for Mn and 0.1 Å for Pd", "note": "The lattice lengths are the unstrained crystal's, and the bare levels the strained film's.", "bare_work_function_eV": 4.74}, "fit": "2 cells of MnPd(101) on 2 of Mg₂PN₃(100), with [010] along [010], in 52.8 Å² and 144 atoms; the film is strained by +2.2% and −0.8% in the plane and −0.8% along its normal", "values": {"electron_barrier_eV": 3.29, "hole_barrier_eV": 1.86, "work_of_separation_J_per_m2": 1.35, "shortest_distance_across_A": 2.08, "interface_dipole_eV": 2.15}, "standard_errors": {}, "definitions": {"electron_barrier_eV": "The substrate's conduction edge less the Fermi level.", "hole_barrier_eV": "The Fermi level less the substrate's valence edge.", "work_of_separation_J_per_m2": "The energy to part the interface into two relaxed slabs, with the film still strained.", "shortest_distance_across_A": "The shortest distance between an atom of the substrate and one of the film.", "interface_dipole_eV": "How far joining raises the film's levels against the substrate's, from where a common vacuum level puts them."}, "search": ["the learned potential PET-MAD, with D3's dispersion, relaxed 32 placings, and has a work of separation of 1.49 J/m² for this one", "Mg₂PN₃ ends, before relaxing and in one cell of its face, in Mg₂N₂, P₂N₂ at 1.6 Å, Mg₂N₂ at 3.1 Å", "MnPd ends, before relaxing and in one cell of its face, in Mn₂Pd₂, Mn₂Pd₂ at 2.2 Å", "MnPd's (101) is (111) on the fcc-like axes that are often used for it", "the potential has no spin, and was given V in place of Mn", "in the search, magnetic MnPd kept its bulk's structure throughout"], "other_endings": [], "bonding": "shortest distance across 2.08 Å (Mn–N, the film's atom first); contacts within 1.17 times their covalent radii and 0.7 Å of both atoms' shortest: Mn–N 3.8 per nm² at 2.08–2.09 Å, Pd–Mg 9.5 per nm² at 2.71–3.19 Å, Mn–Mg 3.8 per nm² at 2.78–2.83 Å", "magnetism": ["bulk MnPd is antiferromagnetic, with 4.1 µB on Mn, which came lowest from 6 collinear starts in VASP's r²SCAN before it was relaxed, by 89 meV for each magnetic atom; longer and non-collinear orders weren't tried, and the real crystal's may differ", "in our DFT code's spheres, which differ from VASP's, its magnetic atoms nearest the interface have 3.7 to 4.1 µB on Mn, against 4.3 µB on Mn at the bare face; inside the slab they have 4.1 µB on Mn", "MnPd's cells are counted as magnetic ones, and its slab's moments needn't cancel", "with spins started as in the bulk, the joined cell has 0.0 µB, and its parts 0.0"], "moments_of_the_structures_atoms_bohr_magnetons": [-0.0, 0.0, 0.0, -0.0, 0.0, -0.0, -0.0, -0.0, -0.0, -0.0, 0.0, 0.0, 0.0, 0.0, 0.0, 0.0, 0.0, 0.0, -0.0, -0.0, 0.0, 0.0, 0.0, -0.0, 0.0, -0.0, 0.0, -0.0, -0.0, -0.0, -0.0, 0.0, -0.0, 0.0, 0.0, 0.0, -0.0, -0.0, 0.0, 0.0, -0.0, 0.0, -0.0, 0.0, 0.03, -0.02, 0.01, -0.0, -0.0, 0.0, -0.0, -0.0, -0.0, -0.0, -0.0, -0.0, -0.0, -0.0, 0.0, 0.0, 0.0, 0.0, -0.0, 0.0, 0.0, 0.0, 0.0, 0.0, -0.0, -0.0, -0.0, 0.0, -0.0, 0.0, -0.0, 0.0, -0.0, 0.0, 0.0, -0.0, 0.0, -0.0, 0.0, -0.0, 0.0, 0.0, 0.0, -0.01, -0.0, -0.0, 0.0, -0.0, -0.03, 0.02, -0.01, 0.01, 4.25, -0.0, -4.25, -0.0, 4.1, -0.0, -4.1, -0.0, 4.1, 0.0, -4.1, 0.0, 4.1, -0.01, -4.1, -0.01, 4.05, 0.06, -4.05, 0.06, 3.7, 0.01, -3.71, 0.03, 4.25, 0.0, -4.25, 0.0, 4.1, 0.0, -4.1, 0.0, 4.1, -0.0, -4.1, -0.0, 4.09, 0.01, -4.08, 0.01, 4.07, -0.06, -4.07, -0.06, 4.08, -0.02, -4.09, -0.01], "structure": {"cell_A": [[0.0, 5.637, 0.0], [-9.373, 0.0, 0.0], [0.0, 0.0, 44.8]], "symbols": "Mg Mg N N P P N N N N Mg Mg Mg Mg N N P P N N N N Mg Mg Mg Mg N N P P N N N N Mg Mg Mg Mg N N P P N N N N Mg Mg Mg Mg N N P P N N N N Mg Mg Mg Mg N N P P N N N N Mg Mg Mg Mg N N P P N N N N Mg Mg Mg Mg N N P P N N N N Mg Mg Mn Pd Mn Pd Mn Pd Mn Pd Mn Pd Mn Pd Mn Pd Mn Pd Mn Pd Mn Pd Mn Pd Mn Pd Mn Pd Mn Pd Mn Pd Mn Pd Mn Pd Mn Pd Mn Pd Mn Pd Mn Pd Mn Pd Mn Pd Mn Pd", "substrate_atoms": 96, "positions_from_the_learned_potential_A": [[-2.31, 1.9, 6.93], [-9.34, 3.74, 6.93], [-0.22, 1.73, 7.04], [-2.56, 3.91, 7.04], [-2.24, 4.71, 8.41], [-4.58, 0.93, 8.4], [-0.57, 5.02, 8.43], [-2.92, 0.61, 8.43], [-2.58, 3.92, 9.79], [-0.23, 1.71, 9.79], [-0.01, 3.76, 10.02], [-2.35, 1.88, 10.02], [-2.35, 4.7, 11.7], [-0.01, 0.94, 11.7], [-0.24, 4.53, 11.92], [-2.58, 1.11, 11.92], [-2.24, 1.91, 13.28], [-4.59, 3.73, 13.28], [-0.58, 2.2, 13.28], [-2.92, 3.44, 13.28], [-2.58, 1.11, 14.64], [-0.24, 4.53, 14.64], [-0.01, 0.94, 14.87], [-2.35, 4.7, 14.87], [-2.35, 1.88, 16.55], [-0.01, 3.75, 16.55], [-0.24, 1.71, 16.77], [-2.58, 3.93, 16.77], [-2.24, 4.72, 18.13], [-4.59, 0.91, 18.13], [-0.58, 5.02, 18.13], [-2.92, 0.62, 18.13], [-2.58, 3.93, 19.49], [-0.24, 1.71, 19.49], [-0.0, 3.75, 19.75], [-2.33, 1.89, 19.66], [-2.35, 4.62, 21.46], [-0.08, 0.87, 21.36], [-0.25, 4.43, 21.75], [-2.49, 1.05, 21.5], [-2.28, 1.74, 22.96], [-4.58, 3.58, 23.06], [-0.6, 2.03, 23.07], [-2.92, 3.29, 22.98], [-2.82, 0.8, 24.12], [-0.22, 4.34, 24.49], [-9.11, 0.68, 24.42], [-2.33, 4.54, 24.57], [-6.99, 1.9, 6.93], [-4.65, 3.74, 6.93], [-4.9, 1.73, 7.04], [-7.24, 3.91, 7.04], [-6.93, 4.71, 8.41], [-9.27, 0.93, 8.4], [-5.26, 5.02, 8.43], [-7.6, 0.61, 8.43], [-7.26, 3.92, 9.79], [-4.92, 1.71, 9.79], [-4.7, 3.76, 10.02], [-7.04, 1.88, 10.02], [-7.04, 4.7, 11.7], [-4.69, 0.94, 11.7], [-4.92, 4.53, 11.92], [-7.27, 1.11, 11.92], [-6.93, 1.91, 13.28], [-9.27, 3.73, 13.28], [-5.27, 2.2, 13.28], [-7.61, 3.44, 13.28], [-7.27, 1.11, 14.64], [-4.92, 4.53, 14.64], [-4.69, 0.94, 14.87], [-7.04, 4.7, 14.87], [-7.04, 1.88, 16.55], [-4.69, 3.75, 16.55], [-4.92, 1.71, 16.77], [-7.27, 3.93, 16.77], [-6.93, 4.72, 18.13], [-9.27, 0.91, 18.13], [-5.27, 5.02, 18.13], [-7.61, 0.62, 18.13], [-7.27, 3.93, 19.49], [-4.92, 1.71, 19.49], [-4.72, 3.76, 19.77], [-7.04, 1.88, 19.66], [-7.07, 4.66, 21.48], [-4.59, 0.88, 21.31], [-4.93, 4.55, 21.79], [-7.34, 1.06, 21.44], [-6.92, 1.74, 22.82], [-9.29, 3.56, 23.09], [-5.28, 2.1, 22.82], [-7.63, 3.24, 23.02], [-7.11, 0.71, 24.03], [-4.91, 4.19, 24.55], [-4.86, 0.61, 24.27], [-7.0, 4.4, 24.6], [-9.28, 4.69, 37.87], [-2.25, 3.28, 37.87], [-4.6, 4.69, 37.87], [-2.25, 0.46, 37.87], [-2.8, 4.69, 35.65], [-0.45, 0.46, 35.65], [-7.48, 4.69, 35.65], [-0.45, 3.28, 35.65], [-5.68, 4.69, 33.44], [-8.03, 3.28, 33.44], [-1.0, 4.69, 33.44], [-8.03, 0.46, 33.44], [-8.57, 4.69, 31.23], [-1.54, 3.28, 31.23], [-3.88, 4.69, 31.23], [-1.54, 0.46, 31.23], [-2.08, 4.69, 29.01], [-9.11, 0.46, 29.01], [-6.77, 4.69, 29.01], [-9.11, 3.28, 29.01], [-4.97, 4.69, 26.8], [-2.63, 0.46, 26.8], [-0.29, 4.69, 26.8], [-2.63, 3.28, 26.8], [-4.6, 1.87, 37.87], [-6.94, 0.46, 37.87], [-9.28, 1.87, 37.87], [-6.94, 3.28, 37.87], [-7.48, 1.87, 35.65], [-5.14, 3.28, 35.65], [-2.8, 1.87, 35.65], [-5.14, 0.46, 35.65], [-1.0, 1.87, 33.44], [-3.34, 0.46, 33.44], [-5.68, 1.87, 33.44], [-3.34, 3.28, 33.44], [-3.88, 1.87, 31.23], [-6.23, 0.46, 31.23], [-8.57, 1.87, 31.23], [-6.23, 3.28, 31.23], [-6.77, 1.87, 29.01], [-4.43, 3.28, 29.01], [-2.08, 1.87, 29.01], [-4.43, 0.46, 29.01], [-0.29, 1.87, 26.8], [-7.32, 3.28, 26.8], [-4.97, 1.87, 26.8], [-7.32, 0.46, 26.8]], "relaxed_positions_A": [[-2.31, 1.9, 6.93], [-9.34, 3.74, 6.93], [-0.22, 1.73, 7.04], [-2.56, 3.91, 7.04], [-2.24, 4.71, 8.41], [-4.58, 0.93, 8.4], [-0.57, 5.02, 8.43], [-2.92, 0.61, 8.43], [-2.58, 3.92, 9.79], [-0.23, 1.71, 9.79], [-0.01, 3.76, 10.02], [-2.35, 1.88, 10.02], [-2.35, 4.7, 11.7], [-0.01, 0.94, 11.7], [-0.24, 4.53, 11.92], [-2.58, 1.11, 11.92], [-2.24, 1.91, 13.28], [-4.59, 3.73, 13.28], [-0.58, 2.2, 13.28], [-2.92, 3.44, 13.28], [-2.58, 1.11, 14.64], [-0.24, 4.53, 14.64], [-0.01, 0.94, 14.87], [-2.35, 4.7, 14.87], [-2.35, 1.88, 16.55], [-0.01, 3.75, 16.55], [-0.24, 1.71, 16.77], [-2.58, 3.93, 16.77], [-2.24, 4.72, 18.13], [-4.59, 0.91, 18.13], [-0.58, 5.02, 18.13], [-2.92, 0.62, 18.13], [-2.58, 3.93, 19.49], [-0.24, 1.71, 19.49], [-0.01, 3.75, 19.74], [-2.34, 1.89, 19.69], [-2.35, 4.65, 21.44], [-0.06, 0.91, 21.39], [-0.24, 4.47, 21.7], [-2.51, 1.08, 21.55], [-2.27, 1.8, 22.99], [-4.58, 3.65, 23.02], [-0.6, 2.11, 23.06], [-2.92, 3.35, 22.99], [-2.74, 0.89, 24.22], [-0.21, 4.45, 24.44], [-9.22, 0.85, 24.49], [-2.37, 4.56, 24.6], [-6.99, 1.9, 6.93], [-4.65, 3.74, 6.93], [-4.9, 1.73, 7.04], [-7.24, 3.91, 7.04], [-6.93, 4.71, 8.41], [-9.27, 0.93, 8.4], [-5.26, 5.02, 8.43], [-7.6, 0.61, 8.43], [-7.26, 3.92, 9.79], [-4.92, 1.71, 9.79], [-4.7, 3.76, 10.02], [-7.04, 1.88, 10.02], [-7.04, 4.7, 11.7], [-4.69, 0.94, 11.7], [-4.92, 4.53, 11.92], [-7.27, 1.11, 11.92], [-6.93, 1.91, 13.28], [-9.27, 3.73, 13.28], [-5.27, 2.2, 13.28], [-7.61, 3.44, 13.28], [-7.27, 1.11, 14.64], [-4.92, 4.53, 14.64], [-4.69, 0.94, 14.87], [-7.04, 4.7, 14.87], [-7.04, 1.88, 16.55], [-4.69, 3.75, 16.55], [-4.92, 1.71, 16.77], [-7.27, 3.93, 16.77], [-6.93, 4.72, 18.13], [-9.27, 0.91, 18.13], [-5.27, 5.02, 18.13], [-7.61, 0.62, 18.13], [-7.27, 3.93, 19.49], [-4.92, 1.71, 19.49], [-4.71, 3.76, 19.74], [-7.04, 1.88, 19.69], [-7.06, 4.68, 21.45], [-4.63, 0.91, 21.35], [-4.92, 4.53, 21.7], [-7.32, 1.09, 21.52], [-6.93, 1.8, 22.91], [-9.27, 3.64, 23.05], [-5.28, 2.14, 22.9], [-7.62, 3.33, 23.02], [-7.17, 0.85, 24.18], [-4.91, 4.36, 24.46], [-4.82, 0.8, 24.41], [-7.04, 4.48, 24.63], [-9.04, 4.57, 38.0], [-2.01, 3.16, 38.0], [-4.35, 4.57, 38.0], [-2.01, 0.34, 38.0], [-2.55, 4.57, 35.79], [-0.21, 0.34, 35.79], [-7.24, 4.57, 35.79], [-0.21, 3.16, 35.79], [-5.44, 4.57, 33.57], [-7.79, 3.16, 33.57], [-0.76, 4.57, 33.57], [-7.79, 0.34, 33.57], [-8.36, 4.57, 31.36], [-1.35, 3.17, 31.35], [-3.67, 4.57, 31.36], [-1.34, 0.33, 31.35], [-1.89, 4.61, 29.04], [-8.93, 0.32, 29.14], [-6.58, 4.59, 29.06], [-8.96, 3.19, 29.16], [-4.8, 4.42, 26.54], [-2.49, 0.42, 26.86], [-0.12, 4.43, 26.53], [-2.48, 3.16, 26.98], [-4.35, 1.75, 38.0], [-6.7, 0.34, 38.0], [-9.04, 1.75, 38.0], [-6.7, 3.16, 38.0], [-7.24, 1.75, 35.79], [-4.9, 3.16, 35.79], [-2.55, 1.75, 35.79], [-4.9, 0.34, 35.79], [-0.76, 1.75, 33.57], [-3.1, 0.34, 33.57], [-5.44, 1.75, 33.57], [-3.1, 3.16, 33.57], [-3.69, 1.75, 31.34], [-6.02, 0.33, 31.35], [-8.38, 1.75, 31.35], [-6.03, 3.16, 31.35], [-6.62, 1.74, 29.16], [-4.27, 3.18, 29.15], [-1.94, 1.74, 29.16], [-4.25, 0.31, 29.13], [-0.17, 1.75, 27.11], [-7.18, 3.15, 27.0], [-4.84, 1.74, 27.08], [-7.17, 0.4, 26.89]], "largest_force_eV_per_A": 0.022}, "run_times": ["structure search with the learned potential PET-MAD and D3 (144 atoms): 404 s on 16 vCPUs (AMD EPYC).", "r²SCAN+rVV10 potentials and edges of a bulk crystal in our DFT code (12 atoms): 14 s on 16 vCPUs (Intel Xeon).", "HSE06 band edges of a bulk crystal in our DFT code (12 atoms): 14 s on 16 vCPUs (AMD EPYC).", "r²SCAN+rVV10 relaxation of a slab in our DFT code, 4 runs (48 to 144 atoms): 52 to 3,455 s each on 16 vCPUs (AMD EPYC, Intel Xeon).", "r²SCAN+rVV10 single point of a slab in our DFT code (144 atoms): 335 s on 60 vCPUs (AMD EPYC).", "r²SCAN+rVV10 single point of a slab in our DFT code, 2 runs (48 to 96 atoms): 45 to 114 s each on 16 vCPUs (AMD EPYC)."]}